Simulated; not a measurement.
{"series": "Adsorption of SiF4 on rutile TiO₂(110)", "what_changes": "how the surface is ended", "about": "These values are gathered from the members' own records, and the series may have further members that aren't given here. A pair of members is compared in the methods that have both. The methods disagree on it if two put it in opposite orders, each by more than any stated margin, and it's otherwise too close to tell if one is within that margin. Signs are counted likewise. A percentage is null where the mean size is within the margin. Agreement between methods doesn't show that they're right.", "quantities": [{"quantity": "adsorption energy, in eV", "methods_and_checks": ["Plane-wave PAW DFT, with one adsorbate in a periodic slab's cell. A learned potential proposed the poses, r²SCAN+rVV10 relaxed the best, and the other functionals took its lowest structure, which they relaxed again on metals and left as it was elsewhere, so another form may be lower in them. Each value is for the lowest structure found in which the adsorbate stays whole, counted from the clean slab and the free adsorbate, and is negative for binding. A member that reacted in every start, or in effect in its lowest structure, is missing. Reactions weren't searched for and no barrier was calculated, so a member with no remark on a lower product may be only metastable too. Members can also differ in their cell, as each one's coverage shows, and unlike surfaces in their slab's thickness and in how fully they're ended."], "members": [{"member": "bare rutile TiO₂(110)", "note": "0.9 per nm²; F bonded to the surface's Ti at 2.44 Å; the search also met a lower product of a reaction, at -1.63 eV in r²SCAN+rVV10; its class is unchecked against measurements", "r²SCAN+rVV10": -0.71, "rev-vdW-DF2": -0.48, "RPBE-D3": -0.41, "HSE06-D3": -0.66, "ωB97M-V": -0.69}, {"member": "chlorinated rutile TiO₂(110), with 2.6 terminal Cl and 2.6 bridging Cl per nm²", "note": "0.9 per nm²; F bonded to the surface's Ti at 2.39 Å; the search also met a lower product of a reaction, at -0.82 eV in r²SCAN+rVV10; its class is unchecked against measurements", "r²SCAN+rVV10": -0.76, "rev-vdW-DF2": -0.5, "RPBE-D3": -0.39, "HSE06-D3": -0.69, "ωB97M-V": -0.77}, {"member": "fluorinated rutile TiO₂(110), with 5.2 terminal F and 5.2 bridging F per nm²", "note": "0.9 per nm²; no bond to the surface; counted from a metastable form of the clean slab; its class is unchecked against measurements", "r²SCAN+rVV10": -0.32, "rev-vdW-DF2": -0.19, "RPBE-D3": -0.21, "HSE06-D3": -0.31, "ωB97M-V": -0.29}], "agreement": {"margin": 0.05, "all methods": {"on_each_member's_sign": {"agree": 3, "disagree": 0}, "on_each_pair's_order": {"agree": 2, "disagree": 0, "too_close_to_tell": 1}}, "rev-vdW-DF2 against r²SCAN+rVV10": {"on_each_member's_sign": {"agree": 3, "disagree": 0}, "on_each_pair's_order": {"agree": 2, "disagree": 0, "too_close_to_tell": 1}, "mean_difference": 0.207, "mean_absolute_difference_as_percent_of_the_mean_size": 34.6, "mean_absolute_difference_in_changes_between_members_as_percent_of_their_mean_size": 29.5}, "RPBE-D3 against r²SCAN+rVV10": {"on_each_member's_sign": {"agree": 3, "disagree": 0}, "on_each_pair's_order": {"agree": 2, "disagree": 0, "too_close_to_tell": 1}, "mean_difference": 0.26, "mean_absolute_difference_as_percent_of_the_mean_size": 43.6, "mean_absolute_difference_in_changes_between_members_as_percent_of_their_mean_size": 59.1}, "HSE06-D3 against r²SCAN+rVV10": {"on_each_member's_sign": {"agree": 3, "disagree": 0}, "on_each_pair's_order": {"agree": 2, "disagree": 0, "too_close_to_tell": 1}, "mean_difference": 0.0433, "mean_absolute_difference_as_percent_of_the_mean_size": 7.3, "mean_absolute_difference_in_changes_between_members_as_percent_of_their_mean_size": 13.6}, "ωB97M-V against r²SCAN+rVV10": {"on_each_member's_sign": {"agree": 3, "disagree": 0}, "on_each_pair's_order": {"agree": 2, "disagree": 0, "too_close_to_tell": 1}, "mean_difference": 0.0133, "mean_absolute_difference_as_percent_of_the_mean_size": 3.4, "mean_absolute_difference_in_changes_between_members_as_percent_of_their_mean_size": 9.1}}}]}